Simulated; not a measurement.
{"material": "Pm-3m NbIr₃(111) on P-3m1 GeSb₄Te₇(0001)", "family": "metals on semiconductors and insulators", "design": {"substrate": "GeSb4Te7", "film": "NbIr3", "fit": 1}, "method": "Our DFT code. r²SCAN+rVV10 with PAW at 480 eV and a dipole correction, on two stoichiometric slabs that meet at one interface, in vacuum. A metal's slab is about 12 Å thick, and another's about 18 to 22 Å, or less in the densest crystals. The learned potential PET-MAD, with D3, thins the strained film, relaxes each slab's far face, and searches the placings of a few stored endings. It moves a magnetic metal, and some other magnets, only as a whole, and those thin as a usual metal does. For up to three pairs of endings, DFT then relaxes up to 6 Å on each side of the interface, with the rest of the film rigid, and the same atoms of each slab alone. The values are those of the pair with the highest work of separation less the cost of its two cuts, which is the potential's less what the bare slabs gain in DFT. Band edges are the unstrained bulk crystals' in HSE06, plus spin–orbit shifts from r²SCAN in VASP where an element is as heavy as Cu (in a magnet, only with Se, Br, Te or I). They are lined up by the atoms' potentials in each slab's middle, and followed to the interface along any field there. Where a metal's carriers enter r²SCAN's own bands, they are read just behind the relaxed atoms. The crystals were relaxed once beforehand in VASP's r²SCAN+rVV10, and PET-MAD ranked their faces.", "check_against_measurements": {"summary": "The barriers were compared with published measurements on 249 pairs, whatever face was measured and with a pair's two barriers related by its measured gap, and were 0.45 eV off for electrons and 0.53 for holes (root mean square), with the largest misses on wide gaps. Their differences between two substrates under one metal beat predicting none, though for electrons only narrowly without the gaps of over 5 eV, but those between two metals on one substrate didn't: they were 0.44 eV off against 0.38, though 70% of those measured at 0.2 eV or more had the right sign. The works were compared with those of 62 pairs, mostly from liquid drops on ceramics or glass and then raised by 28% (the median by which the solid metals' calculated surface energies exceed their liquids' measured surface tensions), and were 0.76 J/m² too high on average, most of all on nitrides, SiC and diamond, and their differences were worse than predicting none (1.04 against 0.54 J/m²). The dipole is unchecked. Where two metals' barriers were calculated to differ by 0.65 eV or more, the measured difference was typically a third of that, so a ranking of metals is the calculation's, and may not hold in real contacts. The 25 electron barriers that were calculated at 0.6 eV or less, with 1.5 eV or more for holes, were 0.5 eV too low on average. About a fifth of the library was added after this comparison: most of its magnets, ordered alloys and semimetals, every crystal of over 24 atoms, and those with Pr, Nd or a noble gas. Eleven electron barriers with those metals, seven of them Cr's, were then 0.77 eV off, or 0.43 without Cr on BN, which was 2.2 eV too low. Three more were stopped unfinished.", "properties": {"electron barrier": {"bar": "missed, with an error in a change of substrate of 0.63 eV, against a bar of 0.40 and 1.31 for predicting no change", "least_change_taken_as_resolved": "0.65 eV"}, "hole barrier": {"bar": "missed, with an error in a change of substrate of 0.80 eV, against a bar of 0.40 and 1.71 for predicting no change", "least_change_taken_as_resolved": "0.8 eV"}}, "failed": {"a barrier's change between two metals on one substrate": "an error of 0.44 eV, against a bar of 0.40 and 0.38 for predicting no change", "work of separation": "an error in a change of 1.04 J/m², against a bar of 0.45 and 0.54 for predicting no change"}}, "known_limit": "Against measurements of liquid metals on crystals with a gap, this method's works of separation did worse than predicting no change. They are those of ideal, clean faces, and can be many times the measured ones, above all on diamond, SiC and nitrides.", "no_result": "The band edges of bulk GeSb₄Te₇ couldn't be calculated, so no DFT was run on the interface. The electrons did not reach self-consistency.", "run_times": ["structure search with the learned potential PET-MAD and D3 (180 atoms): 246 s on 16 vCPUs (Intel Xeon).", "r²SCAN+rVV10 potentials and edges of a bulk crystal in our DFT code (12 atoms): 17 s on 16 vCPUs (AMD EPYC).", "HSE06 band edges of a bulk crystal in our DFT code (12 atoms): 36 s on 16 vCPUs (AMD EPYC).", "a step, with no result: 393 s on 16 vCPUs (AMD EPYC)."]}